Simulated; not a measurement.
{"formula": "Ca6Ag2Al", "space_group": "Immm", "property": "orbital make-up of the electronic states", "method": {"name": "r²SCAN, with Löwdin's projections of the states", "program": "our DFT code", "known_error": "In our tests on 61 crystals, our DFT code and VASP agreed within 0.05 eV on a centre and 1 point on a share nine times in ten, but another choice of orbitals often changes a share by 10 to 60% of itself, and typically moves a centre by 0.1 eV, or by 0.3 for an early metal's d and 0.7 for a metal's p."}, "notes": ["Our DFT code projects the states on free atoms' orbitals, made orthogonal by Löwdin's method, and our own script averages over energy, so counts and shares are approximate.", "A shell's centre is the mean energy of the middle 80% of its filled states, over all its element's atoms, and its marks are the means around their 10% and 90% points. Its count includes its share of the bonds, so a formally empty shell has one too.", "Energies are from the Fermi level, and states are counted down to −12 eV, or −17 for Al 3p. A shell may have gaps between its marks, so its centre is a mean and needn't be a level. Weight in a distant band can pull a mark far out, and the centre too.", "Densities of states are of both spins, and are converged to about 5%, except beside narrow peaks and in dips. Those at the Fermi level are averaged over about 0.1 eV, so beside a steep edge they take in its tail.", "The rest of the states lies in shells that aren't named, such as most elements' outer s, or in no orbital, as between the atoms. Most metals' empty p shells aren't projected on, so their neighbours' counts and shares take in part of that weight.", "The empty d shell of Ca is projected on for the shares, and not for the counts.", "The d shell of Ca is wide enough to take in part of the neighbours' states, so its weight at the Fermi level can be too high."], "structure": {"cell": {"a": 9.82, "b": 10.269, "c": 11.094}, "sites": [["Ca", "8l", 0, 0.3139, 0.2457], ["Ca", "8m", 0.1962, 0, 0.1625], ["Ca", "8n", 0.2839, 0.321, 0], ["Ag", "4g", 0, 0.1786, 0], ["Ag", "4i", 0, 0, 0.3716], ["Al", "2b", 0, 0.5, 0.5], ["Al", "2d", 0.5, 0, 0.5]], "relaxed_in": "r²SCAN", "starting_structure": "a guess, made by putting other elements into a known structure and scaling its cell"}, "values": {"filled_shells": {"Ag 4d": {"electrons_per_atom": 9.9, "centre_eV": -5.19, "lower_mark_eV": -5.6, "upper_mark_eV": -4.9}, "Al 3p": {"electrons_per_atom": 3.6, "centre_eV": -1.06, "lower_mark_eV": -2.6, "upper_mark_eV": -0.2}}, "states_at_the_fermi_level_per_eV_per_atom": 0.68, "mean_states_per_eV_per_atom_in_ranges_from_the_fermi_level": {"−1.5 to 0 eV": 0.57, "−0.3 to 0 eV": 0.75, "0 to 0.3 eV": 0.68, "0 to 1.5 eV": 0.82}, "shares_at_the_fermi_level_percent": {"Ca 3d": 55, "Al 3p": 16, "Ag 4d": 1, "the rest": 29}, "states_at_the_fermi_level_per_eV_per_atom_of_its_element": {"Ca 3d": 0.56, "Ag 4d": 0.029, "Al 3p": 0.95}}, "ground_state": {"method": "r²SCAN", "program": "our DFT code", "energy_above_hull_meV_per_atom": 24, "magnetic_order": "none"}, "notes_on_the_results": {"notes": ["Within 1.5 eV of the Fermi level the density of states, per eV and atom and averaged over about 0.1 eV, is highest (1.03) at +0.95 eV. Within 1.5 eV of the Fermi level it is lowest (0.34) at −1.45 eV."]}, "run_times": {"this_property": ["Our DFT code, r²SCAN single point with density of states, 2 runs (18 atoms, 5×5×5 k-mesh, 10×10×10 k-mesh for the density of states): 2.6 to 3.4 min each on 16 vCPUs (Intel Xeon).", "Of these, the runs added for the analysis of the shells (methods run: r²SCAN) used 41 vCPU-minutes.", "Of these, the runs added for the analysis of the Fermi level (methods run: r²SCAN) used 54 vCPU-minutes.", "A calculation may also rest on runs that weren't added for it."]}}